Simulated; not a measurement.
{"series": "Thermal ALD from IrF6 and HCOOH", "what_changes": "the film or its face", "about": "These values are gathered from the members' own records, and the series may have further members that aren't given here. A pair of members is compared in the methods that have both. The methods disagree on it if two put it in opposite orders, each by more than any stated margin, and it's otherwise too close to tell if one is within that margin. Signs are counted likewise. A percentage is null where the mean size is within the margin. Agreement between methods doesn't show that they're right.", "quantities": [{"quantity": "the lowest temperature at which the film grows, limited or not, in K", "methods_and_checks": ["Our own mean-field simulations of thermal ALD on one face of the film, every 25 °C from 50 to 650 °C, with rate constants from plane-wave DFT: rev-vdW-DF2's structures and vibrations, and each functional's single points. Doses are 10 Pa of the precursor for 2 s and 100 Pa of each co-reactant for 10 s. optB88-vdW is close kin to rev-vdW-DF2, and RPBE has no dispersion, which can give a molecule a false barrier to landing. The model has only the film's own surface and buries free carbon only where a quantity says so, so it can miss the decomposition that ends a real window. It assumes that by-products never return, so that an uphill cycle can run, that a dose of Si or B limits itself, and that just one layer of a compound film can react in a cycle, and mixes freely. It also assumes that H and a co-reactant's own species don't crowd the precursor's, though in DFT's layers they do. Many windows rest on that, so a note gives rev-vdW-DF2's value with shared crowding where it differs. Each cycle has its own list of steps, whose choice can change a carbon-bearing precursor's growth hundreds of times, and decide whether there is any. A full layer can jam, since a step's products need their whole size in it, which can give a false lack of growth. Growth can be very sensitive to those sizes: making one residue 7% smaller cut one cycle's a hundredfold, and giving fragments that differ only in H their own sizes, in place of one, moved some onsets by over 200 K, in several functionals alike. Growth counts as the film's where it's near its composition, the precursor doesn't go on depositing with its residues, and no one foreign solid stays favoured, with over one atom a nm² of its foreign elements on the face, through all the doses (in unlimited growth, the precursor's) of the last cycle, or of most of the last ones where they swing. One usually is after some dose, so a real film may be impure. Growth doesn't count as self-limited where a longer dose of the precursor, or of a co-reactant with Al or Zn, was found to raise the deposit steeply, to several layers. All four functionals put every checked deposition from a halide, a carbonyl or RuO4 too far uphill, by about half of its enthalpy's mean size, so a lack of growth, or etching, may be false even where they agree. This model missed our pass mark against published processes (70% of each outcome right, and temperatures within 50 K, better than guessing their median and 75% in order). So did an earlier version, whose cases guided its changes. It ran at its own doses, on flat faces, and is fitted to no case, but wasn't built blind to any. Growth counted, self-limited or not, at any temperature that the paper tried, unless one foreign solid stayed favoured. The figures are rev-vdW-DF2's. Its new cases are too few for a pass. Of 6 processes that grew the metal, it grew it in 3, but all of those are just old cases with one more dose. In 6 that grew an oxide or a nitride, it grew no metal, but nothing else either. For 7 precursors, its temperatures of decomposition were a mean 219 K from the published ones (42% of the absolute temperature; +162 K with its sign), or 120 K (23%; +40 K) if their carbon can become graphite, against 85 K for guessing their median. Many of the published ones are only upper bounds, and one is disputed. On the old cases, which are no test of the changes, it grew the metal in 19 of the 24 that did (RPBE in 4, and rev-vdW-DF2 in 2 if every adsorbate crowds every other), and wrongly in 3 of the 11 that didn't. It was off by 78 K (16%; +58 K) in 18 lowest reported temperatures of growth, against 47 K for guessing, and by 267 K (50%; +255 K) in 8 of decomposition, or 126 K (24%; +37 K) with graphite, against 86 K. Temperatures outside 50 to 650 °C count as those ends, and without graphite 9 of the 15 precursors didn't decompose below 650 °C. Most of the processes that grew the metal burn the ligands of Ru, Rh or Ir, and none confirms the model's growth from a chloride, or of a silicide or an aluminide. The model also missed our pass mark on published processes for Co, Cu, Ni, Pt, W and four nitrides, with no silicide or aluminide among them. They were listed beforehand, but the model was then changed after runs on closely related cycles, and a few weren't calculated. In rev-vdW-DF2 it grew the metal in 13 of 15 that did (7 if every adsorbate crowds every other, and 4 in RPBE), though two of those were only a Cu precursor's own decomposition. The count stayed at 13 until more of nitrogen's steps were added, which made it 14, but that came after these results had been seen, so the gain is no test. It grew the metal in just 2 of 12 more that had been set aside as poorer tests. It grew a conducting nitride in 2 of 10 that did, and only from 450 °C. Of 28 that gave an oxide, another nitride or nothing, it wrongly grew the conductor in 11 (4 with that crowding), and nothing in 14. With O₂ or O₃ as the only co-reactant, all 12 processes of Co, Cu, Ni and W really gave oxides, but it gave the metal in 7. It was off by a mean 122 K (23% of the absolute temperature; +89 K with its sign) in 11 lowest reported temperatures of growth, most of all on the nitrides, against 79 K for guessing their median. In 11 temperatures of decomposition, many only bounds and none on Cu or Ni, it was off by 264 K (51%; +264 K), or 135 K (26%; +84 K) with graphite, against 66 K. Those figures count as 650 °C the 2 that didn't grow below that, and the 7 that didn't decompose (1 with graphite)."], "members": [{"member": "Ir(100)", "note": "None up to 923 K in rev-vdW-DF2, r²SCAN+rVV10, optB88-vdW and RPBE. IrF4 leaves as fast as its vapour pressure in the model allows at 75 °C in r²SCAN+rVV10. That rate is an upper bound, and the pressure can be several powers of ten off, so any etching, onset or end of growth there is unsure."}, {"member": "Ir(111)", "note": "None up to 923 K in RPBE. IrF4 leaves as fast as its vapour pressure in the model allows at 75 °C in r²SCAN+rVV10; 50 °C in optB88-vdW. That rate is an upper bound, and the pressure can be several powers of ten off, so any etching, onset or end of growth there is unsure. Up to 400 °C the film is etched as IrF4 in only some functionals (350 to 400 °C in RPBE), so that may be their error. Whether the film grows up to 400 °C in rev-vdW-DF2 is reversed if a metal atom can join or leave the film with one halogen, as at a kink.", "rev-vdW-DF2": 773.0, "r²SCAN+rVV10": 823.0, "optB88-vdW": 748.0}, {"member": "Ir(211)", "note": "None up to 923 K in RPBE. Perhaps lower in r²SCAN+rVV10 and optB88-vdW. With shared crowding, 323 K. In the model all sites are alike, and each fragment and top has the best place that was found, so on this face every site can act as the step's edge, and the terraces have no paths of their own. IrF4 leaves as fast as its vapour pressure in the model allows at 50 to 75 °C in r²SCAN+rVV10; 50 °C in optB88-vdW. That rate is an upper bound, and the pressure can be several powers of ten off, so any etching, onset or end of growth there is unsure. ", "rev-vdW-DF2": 398.0, "r²SCAN+rVV10": 323.0, "optB88-vdW": 323.0}], "agreement": {"margin": 25.0, "all methods": {"on_each_member's_sign": {"agree": 2, "disagree": 0}, "on_each_pair's_order": {"agree": 1, "disagree": 0}}, "r²SCAN+rVV10 against rev-vdW-DF2": {"on_each_member's_sign": {"agree": 2, "disagree": 0}, "on_each_pair's_order": {"agree": 1, "disagree": 0}, "mean_difference": -12.5, "mean_absolute_difference_as_percent_of_the_mean_size": 10.7, "mean_absolute_difference_in_changes_between_members_as_percent_of_their_mean_size": 33.3}, "optB88-vdW against rev-vdW-DF2": {"on_each_member's_sign": {"agree": 2, "disagree": 0}, "on_each_pair's_order": {"agree": 1, "disagree": 0}, "mean_difference": -50.0, "mean_absolute_difference_as_percent_of_the_mean_size": 8.5, "mean_absolute_difference_in_changes_between_members_as_percent_of_their_mean_size": 13.3}}}, {"quantity": "the width of the film's window of self-limited growth up to 400 °C, in K (25 for each temperature in it)", "methods_and_checks": ["Our own mean-field simulations of thermal ALD on one face of the film, every 25 °C from 50 to 650 °C, with rate constants from plane-wave DFT: rev-vdW-DF2's structures and vibrations, and each functional's single points. Doses are 10 Pa of the precursor for 2 s and 100 Pa of each co-reactant for 10 s. optB88-vdW is close kin to rev-vdW-DF2, and RPBE has no dispersion, which can give a molecule a false barrier to landing. The model has only the film's own surface and buries free carbon only where a quantity says so, so it can miss the decomposition that ends a real window. It assumes that by-products never return, so that an uphill cycle can run, that a dose of Si or B limits itself, and that just one layer of a compound film can react in a cycle, and mixes freely. It also assumes that H and a co-reactant's own species don't crowd the precursor's, though in DFT's layers they do. Many windows rest on that, so a note gives rev-vdW-DF2's value with shared crowding where it differs. Each cycle has its own list of steps, whose choice can change a carbon-bearing precursor's growth hundreds of times, and decide whether there is any. A full layer can jam, since a step's products need their whole size in it, which can give a false lack of growth. Growth can be very sensitive to those sizes: making one residue 7% smaller cut one cycle's a hundredfold, and giving fragments that differ only in H their own sizes, in place of one, moved some onsets by over 200 K, in several functionals alike. Growth counts as the film's where it's near its composition, the precursor doesn't go on depositing with its residues, and no one foreign solid stays favoured, with over one atom a nm² of its foreign elements on the face, through all the doses (in unlimited growth, the precursor's) of the last cycle, or of most of the last ones where they swing. One usually is after some dose, so a real film may be impure. Growth doesn't count as self-limited where a longer dose of the precursor, or of a co-reactant with Al or Zn, was found to raise the deposit steeply, to several layers. All four functionals put every checked deposition from a halide, a carbonyl or RuO4 too far uphill, by about half of its enthalpy's mean size, so a lack of growth, or etching, may be false even where they agree. This model missed our pass mark against published processes (70% of each outcome right, and temperatures within 50 K, better than guessing their median and 75% in order). So did an earlier version, whose cases guided its changes. It ran at its own doses, on flat faces, and is fitted to no case, but wasn't built blind to any. Growth counted, self-limited or not, at any temperature that the paper tried, unless one foreign solid stayed favoured. The figures are rev-vdW-DF2's. Its new cases are too few for a pass. Of 6 processes that grew the metal, it grew it in 3, but all of those are just old cases with one more dose. In 6 that grew an oxide or a nitride, it grew no metal, but nothing else either. For 7 precursors, its temperatures of decomposition were a mean 219 K from the published ones (42% of the absolute temperature; +162 K with its sign), or 120 K (23%; +40 K) if their carbon can become graphite, against 85 K for guessing their median. Many of the published ones are only upper bounds, and one is disputed. On the old cases, which are no test of the changes, it grew the metal in 19 of the 24 that did (RPBE in 4, and rev-vdW-DF2 in 2 if every adsorbate crowds every other), and wrongly in 3 of the 11 that didn't. It was off by 78 K (16%; +58 K) in 18 lowest reported temperatures of growth, against 47 K for guessing, and by 267 K (50%; +255 K) in 8 of decomposition, or 126 K (24%; +37 K) with graphite, against 86 K. Temperatures outside 50 to 650 °C count as those ends, and without graphite 9 of the 15 precursors didn't decompose below 650 °C. Most of the processes that grew the metal burn the ligands of Ru, Rh or Ir, and none confirms the model's growth from a chloride, or of a silicide or an aluminide. The model also missed our pass mark on published processes for Co, Cu, Ni, Pt, W and four nitrides, with no silicide or aluminide among them. They were listed beforehand, but the model was then changed after runs on closely related cycles, and a few weren't calculated. In rev-vdW-DF2 it grew the metal in 13 of 15 that did (7 if every adsorbate crowds every other, and 4 in RPBE), though two of those were only a Cu precursor's own decomposition. The count stayed at 13 until more of nitrogen's steps were added, which made it 14, but that came after these results had been seen, so the gain is no test. It grew the metal in just 2 of 12 more that had been set aside as poorer tests. It grew a conducting nitride in 2 of 10 that did, and only from 450 °C. Of 28 that gave an oxide, another nitride or nothing, it wrongly grew the conductor in 11 (4 with that crowding), and nothing in 14. With O₂ or O₃ as the only co-reactant, all 12 processes of Co, Cu, Ni and W really gave oxides, but it gave the metal in 7. It was off by a mean 122 K (23% of the absolute temperature; +89 K with its sign) in 11 lowest reported temperatures of growth, most of all on the nitrides, against 79 K for guessing their median. In 11 temperatures of decomposition, many only bounds and none on Cu or Ni, it was off by 264 K (51%; +264 K), or 135 K (26%; +84 K) with graphite, against 66 K. Those figures count as 650 °C the 2 that didn't grow below that, and the 7 that didn't decompose (1 with graphite)."], "members": [{"member": "Ir(100)", "note": "IrF4 leaves as fast as its vapour pressure in the model allows at 75 °C in r²SCAN+rVV10. That rate is an upper bound, and the pressure can be several powers of ten off, so any etching, onset or end of growth there is unsure.", "rev-vdW-DF2": 0.0, "r²SCAN+rVV10": 0.0, "optB88-vdW": 0.0, "RPBE": 0.0}, {"member": "Ir(111)", "note": "IrF4 leaves as fast as its vapour pressure in the model allows at 75 °C in r²SCAN+rVV10; 50 °C in optB88-vdW. That rate is an upper bound, and the pressure can be several powers of ten off, so any etching, onset or end of growth there is unsure. Up to 400 °C the film is etched as IrF4 in only some functionals (350 to 400 °C in RPBE), so that may be their error. Whether the film grows up to 400 °C in rev-vdW-DF2 is reversed if a metal atom can join or leave the film with one halogen, as at a kink.", "rev-vdW-DF2": 0.0, "r²SCAN+rVV10": 0.0, "optB88-vdW": 0.0, "RPBE": 0.0}, {"member": "Ir(211)", "note": "With shared crowding, 100 K. In the model all sites are alike, and each fragment and top has the best place that was found, so on this face every site can act as the step's edge, and the terraces have no paths of their own. IrF4 leaves as fast as its vapour pressure in the model allows at 50 to 75 °C in r²SCAN+rVV10; 50 °C in optB88-vdW. That rate is an upper bound, and the pressure can be several powers of ten off, so any etching, onset or end of growth there is unsure. ", "rev-vdW-DF2": 50.0, "r²SCAN+rVV10": 75.0, "optB88-vdW": 50.0, "RPBE": 0.0}], "agreement": {"margin": 25.0, "all methods but RPBE": {"on_each_member's_sign": {"agree": 1, "disagree": 0, "too_close_to_tell": 2}, "on_each_pair's_order": {"agree": 2, "disagree": 0, "too_close_to_tell": 1}}, "all methods": {"on_each_member's_sign": {"agree": 0, "disagree": 0, "too_close_to_tell": 3}, "on_each_pair's_order": {"agree": 0, "disagree": 0, "too_close_to_tell": 3}}, "r²SCAN+rVV10 against rev-vdW-DF2": {"on_each_member's_sign": {"agree": 1, "disagree": 0, "too_close_to_tell": 2}, "on_each_pair's_order": {"agree": 2, "disagree": 0, "too_close_to_tell": 1}, "mean_difference": 8.33, "mean_absolute_difference_as_percent_of_the_mean_size": null, "mean_absolute_difference_in_changes_between_members_as_percent_of_their_mean_size": 50.0}, "optB88-vdW against rev-vdW-DF2": {"on_each_member's_sign": {"agree": 1, "disagree": 0, "too_close_to_tell": 2}, "on_each_pair's_order": {"agree": 2, "disagree": 0, "too_close_to_tell": 1}, "mean_difference": 0.0, "mean_absolute_difference_as_percent_of_the_mean_size": null, "mean_absolute_difference_in_changes_between_members_as_percent_of_their_mean_size": 0.0}, "RPBE against rev-vdW-DF2": {"on_each_member's_sign": {"agree": 0, "disagree": 0, "too_close_to_tell": 3}, "on_each_pair's_order": {"agree": 0, "disagree": 0, "too_close_to_tell": 3}, "mean_difference": -16.7, "mean_absolute_difference_as_percent_of_the_mean_size": null, "mean_absolute_difference_in_changes_between_members_as_percent_of_their_mean_size": 100.0}}}]}